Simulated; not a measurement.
{"subject": "Diffusion of the Co vacancy along the coincidence interface of B20 CoSi(001) with Ru(0001)", "series": ["Vacancies, alone or with a guest, diffusing along the coincidence interface of B20 CoSi(001) with Ru(0001), in which the moving element changes", "Diffusion of the Co vacancy along interfaces of CoSi (B20), in which the liner or cap changes"], "method": "Plane-wave PAW r²SCAN, at a cutoff of 510 eV, with no spin–orbit coupling, zero-point energy, tunnelling or entropy. The periodic cell has 180 sites and one defect, 9.8 Å from its images. Its size is fixed, as are the atoms at its second interface, 13.6 Å away through the CoSi and 8.4 Å on the other side. The perfect crystal's cell has 128 sites, and meshes that are about as dense. A learned potential proposed the defect's forms and the hops between them, some of several atoms at once, from 4.5 Å into the CoSi, where heights are negative, to 1.0 Å beyond the interface. An optimiser of ours then relaxed on r²SCAN's forces the forms that might be lowest, and the forms and saddles of the lowest routes, aiming at 0.03 eV/Å, on 4 k-points and with a Gaussian smearing of 0.25 eV. Those runs had no spin. Hops in which atoms pass from site to site in a ring round the cell, or that take an antisite about half its width from the rest of the defect, were left out. Each relaxed hop was traced from end to end, in steps that move no atom by more than about 1 Å, so a short one may have no points but its ends and its top. No frequencies were calculated. Each energy is a single point on 26 k-points, with a search for lower electronic states, extrapolated from a smearing of 0.15 eV. There the program solves a few k-points and interpolates to the rest, and the search's trials take a coarser mesh. The other methods are such single points on r²SCAN's deciding structures, on 26 k-points, scaled to their own volume of CoSi: PBEsol (390 eV, lengths × 1.0007) and RPBE (390 eV, lengths × 1.0174). Lengths, charges and moments are r²SCAN's. A route is a chain of hops that carries the defect on without end, at least partly along the named direction, and its migration barrier is its highest point over that defect's lowest form. Either element could hop into the vacancy, making antisites near it (up to three in the search's starts), so the defect is any such group that lacks one Co atom, and it travels whole. Routes that need a second vacancy are left out. The clean interface has the crystal's composition, and a strongly bound defect may mean that a real one doesn't. Each migration barrier counts from the lowest state in its own cell, so where the interface binds the mover it can have a higher one than the crystal and still carry more.", "known_errors": "In random cases without a gap, a second search, twice as hard and on another potential, changed the easiest direction's value by 0.03 eV on average (2% of the mean value), and by over 0.1 eV in 4 of 32, and the other direction's by 0.02 eV on average (1% of the mean value), and by over 0.1 eV in 3 of 32. In tests, mostly of metals' grain boundaries, a new search in a cell of about twice the area changed the easiest direction's value by 0.15 eV on average (8% of the mean value), and by over 0.1 eV in 7 of 12, and the other direction's by 0.13 eV on average (6% of the mean value), and by over 0.1 eV in 3 of 11. One ordered boundary or interface at 0 K isn't a real one, which is more disordered and has many routes. ", "lab_check": "This sort missed its lab check, of activation energies along wires' interfaces. Differences between liners or caps were off by 0.39 eV, or 128% of their measured size. Real liners and caps are often amorphous, and ours are crystals.", "clean_interface": {"method": "r²SCAN", "surface_cells_of_wire_and_partner": [5, 15], "angle_between_their_shortest_lattice_vectors_deg": 11.6, "wire_strain_percent": 0, "partner_principal_strains_percent": [2.5, -1.4], "wire_thickness_A": 13.6, "partner_thickness_A": 8.5, "wire_atoms_in_a_full_layer": 20, "wire_atoms_added_at_the_interface": 0, "wires_outer_layers": [{"atoms": 20, "spacing_from_the_partners_first_layer_A": 2.33}], "pairs_across_the_interface": {"Co-Ru": {"shortest_A": 2.32, "within_3.26_A": {"pairs_per_nm2": 27.1, "mean_A": 2.82}}, "Si-Ru": {"shortest_A": 2.28, "within_3.08_A": {"pairs_per_nm2": 25.0, "mean_A": 2.67}}}, "work_of_separation_J_m2": 3.57, "work_of_parting_one_layer_within_the_wire_J_m2": 3.4, "doubts": ["Some of these results are doubtful; see the notes after them."], "found_by": "learned potentials' searches over translations and the number of the wire's formula units, with the lowest forms relaxed in r²SCAN. The orientation and termination were chosen, and the interface was kept sharp.", "notes_on_the_results": {"doubts": ["It has an electronic state 0.23 eV a cell below the one in which it was relaxed."]}}, "doubts": ["Some of these results are doubtful; see the notes after them."], "in_the_perfect_crystal": [{"defect": "the Co vacancy", "searched": {"PET-OMAT": {"starts": 277, "forms": 119, "paths": 27}, "r²SCAN": {"forms": 8, "paths": 1}}, "forms": [{"form": "A", "emptiest_Co_site_before_it_was_emptied": {"neighbours_A": {"Si": [2.29, 2.31, 2.31, 2.31, 2.4, 2.4, 2.4], "Co": [2.7, 2.7, 2.7, 2.7, 2.7, 2.7]}, "next_atom_beyond_those_A": 3.59, "Voronoi_volume_A3": 10.5}, "nearest_atom_to_that_site_now_A": 2.19, "over_the_lowest_form_eV": {"r²SCAN": 0.0}}, {"form": "B", "antisites": ["Co on Si, 2.4 Å from the empty site", "Si on Co, 2.7 Å from the empty site"], "element_of_the_empty_site": "Co", "emptiest_Co_site_before_it_was_emptied": {"neighbours_A": {"Si": [2.29, 2.31, 2.31, 2.31, 2.4, 2.4, 2.4], "Co": [2.7, 2.7, 2.7, 2.7, 2.7, 2.7]}, "next_atom_beyond_those_A": 3.59, "Voronoi_volume_A3": 10.5}, "nearest_atom_to_that_site_now_A": 2.13, "over_the_lowest_form_eV": {"r²SCAN": 3.42}}, {"form": "C", "antisites": ["Co on Si, 2.4 Å from the empty site", "Si on Co, 2.7 Å from the empty site"], "element_of_the_empty_site": "Co", "emptiest_Co_site_before_it_was_emptied": {"neighbours_A": {"Si": [2.29, 2.31, 2.31, 2.31, 2.4, 2.4, 2.4], "Co": [2.7, 2.7, 2.7, 2.7, 2.7, 2.7]}, "next_atom_beyond_those_A": 3.59, "Voronoi_volume_A3": 10.5}, "nearest_atom_to_that_site_now_A": 2.03, "over_the_lowest_form_eV": {"r²SCAN": 3.43}}, {"form": "D", "antisites": ["Si on Co, 4.5 Å from the empty site"], "element_of_the_empty_site": "Si", "emptiest_Si_site_before_it_was_emptied": {"neighbours_A": {"Co": [2.29, 2.31, 2.31, 2.31, 2.4, 2.4, 2.4], "Si": [2.71, 2.71, 2.71, 2.71, 2.71, 2.71]}, "next_atom_beyond_those_A": 3.59, "Voronoi_volume_A3": 10.6}, "nearest_atom_to_that_site_now_A": 2.33, "over_the_lowest_form_eV": {"r²SCAN": 3.54}}, {"form": "E", "antisites": ["Si on Co, 4.2 Å from the empty site"], "element_of_the_empty_site": "Si", "emptiest_Si_site_before_it_was_emptied": {"neighbours_A": {"Co": [2.29, 2.31, 2.31, 2.31, 2.4, 2.4, 2.4], "Si": [2.71, 2.71, 2.71, 2.71, 2.71, 2.71]}, "next_atom_beyond_those_A": 3.59, "Voronoi_volume_A3": 10.6}, "nearest_atom_to_that_site_now_A": 2.35, "over_the_lowest_form_eV": {"r²SCAN": 3.59}}, {"form": "F", "antisites": ["Co on Si, 2.4 Å from the empty site", "Si on Co, 3.9 Å from the empty site"], "element_of_the_empty_site": "Co", "emptiest_Co_site_before_it_was_emptied": {"neighbours_A": {"Si": [2.29, 2.31, 2.31, 2.31, 2.4, 2.4, 2.4], "Co": [2.7, 2.7, 2.7, 2.7, 2.7, 2.7]}, "next_atom_beyond_those_A": 3.59, "Voronoi_volume_A3": 10.5}, "nearest_atom_to_that_site_now_A": 2.14, "over_the_lowest_form_eV": {"r²SCAN": 3.67}}], "main_hops": [{"hop": 1, "between_forms": ["A", "A"], "atoms_that_move_A": [["Co", 2.61]], "Co_at_the_top": {"neighbours_A": {"Si": [2.07, 2.24, 2.27, 2.29, 2.38], "Co": [2.38]}, "next_atom_beyond_those_A": 2.94, "Voronoi_volume_A3": 12.6, "Bader_charge_e": -0.63, "moment_muB": 0.81}, "top_over_its_two_ends_eV": {"r²SCAN": [3.4, 3.4]}, "top_over_the_lowest_form_eV": {"r²SCAN": 3.4}}], "lowest_route_in_any_direction": {"hops_in_a_repeat": 2, "repeat_A": 4.38, "highest_hop": 1, "migration_barrier_eV": {"r²SCAN": 3.4, "PBEsol": 3.3, "RPBE": 3.02}}}], "at_the_interface": [{"defect": "the Co vacancy", "searched": {"PET-OMAT": {"starts": 804, "forms": 280, "paths": 892}, "r²SCAN": {"forms": 13, "paths": 9, "further_tops_looked_at": 2}}, "forms": [{"form": "A", "emptiest_Co_site_before_it_was_emptied": {"height_A": -1.05, "neighbours_A": {"Si": [2.21, 2.29, 2.32, 2.33, 2.4], "Ru": [2.37, 2.67], "Co": [2.54, 2.58, 2.71]}, "next_atom_beyond_those_A": 3.03, "Voronoi_volume_A3": 11.0}, "nearest_atom_to_that_site_now_A": 2.05, "over_the_lowest_form_eV": {"r²SCAN": 0.0}}, {"form": "B", "emptiest_Co_site_before_it_was_emptied": {"height_A": -1.01, "neighbours_A": {"Si": [2.26, 2.29, 2.29, 2.3, 2.36], "Ru": [2.32, 2.83, 2.84], "Co": [2.6, 2.62, 2.87]}, "next_atom_beyond_those_A": 3.27, "Voronoi_volume_A3": 11.1}, "nearest_atom_to_that_site_now_A": 2.09, "over_the_lowest_form_eV": {"r²SCAN": 0.0}}, {"form": "C", "emptiest_Co_site_before_it_was_emptied": {"height_A": -1.08, "neighbours_A": {"Si": [2.2, 2.26, 2.29, 2.35, 2.36], "Ru": [2.46, 2.55, 2.79], "Co": [2.57, 2.61, 2.62]}, "next_atom_beyond_those_A": 3.38, "Voronoi_volume_A3": 10.6}, "nearest_atom_to_that_site_now_A": 1.92, "over_the_lowest_form_eV": {"r²SCAN": 0.01}}, {"form": "D", "emptiest_Co_site_before_it_was_emptied": {"height_A": -0.98, "neighbours_A": {"Si": [2.26, 2.27, 2.32, 2.33, 2.48], "Ru": [2.32, 2.76, 2.87], "Co": [2.55, 2.67, 2.73]}, "next_atom_beyond_those_A": 3.18, "Voronoi_volume_A3": 11.2}, "nearest_atom_to_that_site_now_A": 2.08, "over_the_lowest_form_eV": {"r²SCAN": 0.07}}, {"form": "E", "antisites": ["Si on Co, 2.2 Å from the empty site"], "element_of_the_empty_site": "Si", "emptiest_Si_site_before_it_was_emptied": {"height_A": -1.42, "neighbours_A": {"Co": [2.2, 2.29, 2.32, 2.43, 2.45, 2.78], "Si": [2.5, 2.51], "Ru": [2.75]}, "next_atom_beyond_those_A": 2.87, "Voronoi_volume_A3": 11.5}, "nearest_atom_to_that_site_now_A": 1.67, "over_the_lowest_form_eV": {"r²SCAN": 0.18}}, {"form": "F", "antisites": ["Co on Si, 2.3 Å from the empty site", "Si on Co, 4.4 Å from the empty site"], "element_of_the_empty_site": "Co", "emptiest_Co_site_before_it_was_emptied": {"height_A": -1.05, "neighbours_A": {"Si": [2.21, 2.29, 2.32, 2.33, 2.4], "Ru": [2.37, 2.67], "Co": [2.54, 2.58, 2.71]}, "next_atom_beyond_those_A": 3.03, "Voronoi_volume_A3": 11.0}, "nearest_atom_to_that_site_now_A": 1.99, "over_the_lowest_form_eV": {"r²SCAN": 0.26}}, {"form": "G", "antisites": ["Co on Si, 4.4 Å from the empty site", "Si on Co, 2.2 Å from the empty site", "Si on Co, 4.9 Å from the empty site"], "element_of_the_empty_site": "Si", "emptiest_Si_site_before_it_was_emptied": {"height_A": -1.65, "neighbours_A": {"Co": [2.21, 2.29, 2.3, 2.34, 2.47, 2.53], "Si": [2.61, 2.64, 2.7, 2.8, 2.84], "Ru": [2.66]}, "next_atom_beyond_those_A": 3.36, "Voronoi_volume_A3": 11.3}, "nearest_atom_to_that_site_now_A": 1.72, "over_the_lowest_form_eV": {"r²SCAN": 0.31}}, {"form": "H", "antisites": ["Si on Co, 2.2 Å from the empty site"], "element_of_the_empty_site": "Si", "emptiest_Si_site_before_it_was_emptied": {"height_A": -1.65, "neighbours_A": {"Co": [2.21, 2.29, 2.3, 2.34, 2.47, 2.53], "Si": [2.61, 2.64, 2.7, 2.8, 2.84], "Ru": [2.66]}, "next_atom_beyond_those_A": 3.36, "Voronoi_volume_A3": 11.3}, "nearest_atom_to_that_site_now_A": 1.6, "over_the_lowest_form_eV": {"r²SCAN": 0.34}}, {"form": "I", "emptiest_Co_site_before_it_was_emptied": {"height_A": -1.88, "neighbours_A": {"Si": [2.24, 2.25, 2.26, 2.33, 2.35, 2.45], "Co": [2.62, 2.65, 2.65, 2.68, 2.69], "Ru": [2.85]}, "next_atom_beyond_those_A": 3.38, "Voronoi_volume_A3": 10.9}, "nearest_atom_to_that_site_now_A": 2.13, "over_the_lowest_form_eV": {"r²SCAN": 0.46}}, {"form": "J", "emptiest_Co_site_before_it_was_emptied": {"height_A": -1.71, "neighbours_A": {"Si": [2.31, 2.31, 2.32, 2.39, 2.42, 2.46], "Co": [2.7, 2.73, 2.73, 2.75, 2.8]}, "next_atom_beyond_those_A": 3.1, "Voronoi_volume_A3": 12.0}, "nearest_atom_to_that_site_now_A": 2.17, "over_the_lowest_form_eV": {"r²SCAN": 0.54}}, {"form": "K", "emptiest_Co_site_before_it_was_emptied": {"height_A": -0.99, "neighbours_A": {"Si": [2.22, 2.29, 2.33, 2.34, 2.42], "Ru": [2.47, 2.53, 2.78], "Co": [2.64, 2.65, 2.7]}, "next_atom_beyond_those_A": 3.23, "Voronoi_volume_A3": 11.2}, "nearest_atom_to_that_site_now_A": 2.03, "over_the_lowest_form_eV": {"r²SCAN": 0.62}}], "main_hops": [{"hop": 1, "between_forms": ["C", "I"], "atoms_that_move_A": [["Co", 2.58]], "Co_at_the_top": {"height_A": -1.61, "neighbours_A": {"Si": [2.08, 2.3, 2.31, 2.36, 2.63], "Co": [2.43]}, "next_atom_beyond_those_A": 2.75, "Voronoi_volume_A3": 12.9, "Bader_charge_e": -0.48, "moment_muB": 0.52}, "top_over_its_two_ends_eV": {"r²SCAN": [1.76, 1.3]}, "top_over_the_lowest_form_eV": {"r²SCAN": 1.76}}, {"hop": 2, "between_forms": ["E", "J"], "atoms_that_move_A": [["Co", 3.72], ["Si", 1.62]], "Co_at_the_top": {"height_A": -1.74, "neighbours_A": {"Si": [2.1, 2.18, 2.3], "Co": [2.4, 2.62]}, "next_atom_beyond_those_A": 2.72, "Voronoi_volume_A3": 13.6, "Bader_charge_e": -0.41, "moment_muB": 1.12}, "top_over_its_two_ends_eV": {"r²SCAN": [2.07, 1.72]}, "top_over_the_lowest_form_eV": {"r²SCAN": 2.25}}, {"hop": 3, "between_forms": ["K", "J"], "atoms_that_move_A": [["Co", 2.64]], "Co_at_the_top": {"height_A": -1.2, "neighbours_A": {"Si": [2.11, 2.26]}, "next_atom_beyond_those_A": 2.53, "Voronoi_volume_A3": 13.9, "Bader_charge_e": -0.23, "moment_muB": 1.32}, "top_over_its_two_ends_eV": {"r²SCAN": [1.75, 1.84]}, "top_over_the_lowest_form_eV": {"r²SCAN": 2.37}}, {"hop": 4, "between_forms": ["K", "I"], "atoms_that_move_A": [["Co", 2.56]], "Co_at_the_top": {"height_A": -1.03, "neighbours_A": {"Si": [2.11, 2.22, 2.23, 2.54], "Ru": [2.42, 2.57]}, "next_atom_beyond_those_A": 2.73, "Voronoi_volume_A3": 12.8, "Bader_charge_e": -0.59, "moment_muB": 0.8}, "top_over_its_two_ends_eV": {"r²SCAN": [1.76, 1.93]}, "top_over_the_lowest_form_eV": {"r²SCAN": 2.39}}], "lowest_route_along_[100]": {"hops_in_a_repeat": 5, "repeat_A": {"[100]": 4.38, "[010]": 8.76}, "highest_hop": 4, "migration_barrier_eV": {"r²SCAN": 2.39, "PBEsol": 2.6, "RPBE": 2.27}}, "lowest_route_along_[010]": {"hops_in_a_repeat": 5, "repeat_A": {"[100]": 4.38, "[010]": 8.76}, "highest_hop": 4, "migration_barrier_eV": {"r²SCAN": 2.39, "PBEsol": 2.6, "RPBE": 2.27}}}], "result": {"in the perfect crystal": {"migration_barrier_eV": {"r²SCAN": 3.4, "PBEsol": 3.3, "RPBE": 3.02}}, "along [100]": {"migration_barrier_eV": {"r²SCAN": 2.39, "PBEsol": 2.6, "RPBE": 2.27}}, "along [010]": {"migration_barrier_eV": {"r²SCAN": 2.39, "PBEsol": 2.6, "RPBE": 2.27}}, "segregation_energy_eV_negative_if_bound": {"r²SCAN": -0.66, "PBEsol": -0.69, "RPBE": -0.64}, "easiest_top_over_the_lowest_state_in_the_perfect_crystal_eV": {"r²SCAN": 1.72, "PBEsol": 1.91, "RPBE": 1.63}, "easiest_direction_less_the_perfect_crystal_eV": {"r²SCAN": -1.01, "PBEsol": -0.71, "RPBE": -0.75}, "agreement": "The methods agree on the sign. In r²SCAN, PBEsol and RPBE the migration barrier is lower along the interface. They span 0.30 eV, or 30% of the largest.", "with_the_segregation_energy_counted": {"about": "That difference plus the segregation energy is the change in the activation energy of the flux that this defect carries, while it's dilute and in equilibrium with the perfect crystal. A strongly bound one soon fills its sites, and then gains less. Another defect may carry more.", "easiest_direction_less_the_perfect_crystal_eV": {"r²SCAN": -1.67, "PBEsol": -1.4, "RPBE": -1.38}, "agreement": "The methods agree on the sign. In r²SCAN, PBEsol and RPBE that flux has a lower activation energy along the interface. They span 0.29 eV, or 17% of the largest."}, "log10_rates": {"about": "The common logarithm of (kT/h) exp(−E/kT), per second, with that migration barrier as E. The prefactor is assumed, and entropies and correlation are left out, so it may be off by a few powers of ten. It's for a defect that is already there.", "at_100_C": {"easiest direction": {"r²SCAN": -19.4, "PBEsol": -22.2, "RPBE": -17.8, "spread": 4.4}, "perfect crystal": {"r²SCAN": -33.0, "PBEsol": -31.7, "RPBE": -27.9, "spread": 5.1}}, "at_400_C": {"easiest direction": {"r²SCAN": -4.7, "PBEsol": -6.3, "RPBE": -3.8, "spread": 2.5}, "perfect crystal": {"r²SCAN": -12.3, "PBEsol": -11.6, "RPBE": -9.5, "spread": 2.8}}}}, "structures": {"of": "the Co vacancy, at the interface, relaxed in r²SCAN", "cell_A": [[8.7644, 4.3822, 0.0], [-4.3822, 8.7644, 0.0], [-0.4454, -0.5317, 22.0139]], "interface_at_z_A": 11.01, "symbols": "Si Si Si Si Si Si Si Si Si Si Ru Ru Ru Ru Ru Ru Ru Ru Ru Ru Ru Ru Ru Ru Ru Co Co Co Co Co Co Co Co Co Co Si Si Si Si Si Si Si Si Si Si Si Si Si Si Si Si Si Si Si Si Si Si Si Si Si Si Si Si Si Si Si Si Si Si Si Si Si Si Si Si Si Si Si Si Si Si Si Si Si Si Ru Ru Ru Ru Ru Ru Ru Ru Ru Ru Ru Ru Ru Ru Ru Ru Ru Ru Ru Ru Ru Ru Ru Ru Ru Ru Ru Ru Ru Ru Ru Ru Ru Ru Ru Ru Ru Ru Ru Ru Ru Ru Ru Ru Ru Co Co Co Co Co Co Co Co Co Co Co Co Co Co Co Co Co Co Co Co Co Co Co Co Co Co Co Co Co Co Co Co Co Co Co Co Co Co Co Co Co Co Co Co Co Co Co Co Co", "lowest_form_A": [[1.44, 10.27, 20.3], [5.73, 5.97, 20.32], [-2.85, 5.91, 20.28], [1.26, 1.53, 20.46], [1.52, 5.78, 20.31], [-4.34, 8.02, 21.06], [0.1, 3.7, 20.8], [0.05, 8.06, 20.76], [4.5, 3.64, 21.02], [4.45, 8.05, 20.83], [-1.22, 5.1, 18.37], [-0.61, 2.47, 18.49], [-0.08, -0.17, 18.57], [4.85, 10.35, 18.24], [5.46, 7.74, 18.3], [6.15, 5.04, 18.24], [2.33, 11.25, 18.25], [2.97, 8.65, 18.24], [3.49, 5.97, 18.56], [4.05, 3.34, 18.37], [0.22, 9.46, 18.44], [0.81, 6.86, 18.33], [1.38, 4.23, 18.26], [2.07, 1.66, 18.34], [-1.7, 7.62, 18.25], [6.68, 3.73, 20.37], [-2.05, 3.7, 20.4], [-2.19, 8.23, 20.38], [2.37, 3.61, 20.38], [2.26, 7.99, 20.34], [3.6, 10.25, 21.07], [-0.85, 1.54, 21.2], [-0.76, 5.94, 21.11], [-0.76, 10.26, 21.16], [3.6, 5.9, 21.25], [2.69, 12.09, 0.48], [7.05, 7.74, 0.51], [-1.69, 7.73, 0.47], [2.7, 3.31, 0.52], [2.67, 7.69, 0.5], [4.05, 9.9, 1.25], [-0.36, 1.16, 1.3], [-0.33, 5.52, 1.25], [-0.32, 9.89, 1.27], [4.06, 5.52, 1.32], [1.86, 10.72, 2.67], [6.23, 6.36, 2.7], [-2.53, 6.36, 2.67], [1.85, 1.98, 2.7], [1.85, 6.34, 2.68], [-3.9, 8.55, 3.49], [0.48, 4.17, 3.51], [0.48, 8.54, 3.49], [4.87, 4.16, 3.5], [4.86, 8.55, 3.5], [2.67, 12.12, 4.88], [-1.72, 3.35, 4.89], [-1.71, 7.73, 4.87], [2.67, 3.35, 4.9], [2.66, 7.72, 4.88], [4.04, 9.94, 5.69], [-0.34, 1.17, 5.7], [-0.35, 5.55, 5.7], [-0.33, 9.93, 5.69], [4.03, 5.54, 5.72], [1.86, 10.78, 7.06], [6.22, 6.35, 7.13], [-2.54, 6.4, 7.08], [1.86, 1.99, 7.11], [1.82, 6.38, 7.18], [-3.88, 8.59, 7.87], [0.49, 4.24, 7.89], [0.49, 8.55, 7.87], [4.87, 4.17, 7.93], [4.82, 8.56, 7.88], [2.71, 12.07, 9.68], [-1.72, 3.32, 9.3], [-1.55, 7.69, 9.72], [2.65, 3.29, 9.48], [2.63, 7.76, 9.5], [4.02, 9.92, 10.07], [-0.18, 1.14, 10.04], [-0.56, 5.45, 10.03], [-0.14, 9.69, 10.09], [4.03, 5.56, 10.06], [-2.31, 6.24, 11.82], [-1.7, 3.58, 11.83], [7.58, 5.34, 12.1], [3.84, 11.49, 12.04], [4.46, 8.82, 12.13], [5.12, 6.2, 12.09], [5.67, 3.62, 12.14], [1.86, 9.7, 11.87], [2.38, 7.08, 11.85], [2.97, 4.39, 11.79], [3.48, 1.87, 12.06], [-0.23, 7.95, 11.89], [0.48, 5.29, 12.06], [0.96, 2.62, 12.15], [-2.89, 8.84, 11.98], [-1.21, 5.05, 14.06], [-0.63, 2.45, 14.12], [-0.01, -0.18, 14.13], [4.95, 10.36, 14.11], [5.57, 7.68, 14.17], [6.12, 5.07, 14.26], [2.3, 11.16, 14.11], [2.86, 8.54, 14.07], [3.46, 5.93, 14.1], [4.05, 3.34, 14.12], [0.26, 9.44, 14.05], [0.86, 6.82, 14.08], [1.48, 4.16, 14.17], [2.04, 1.53, 14.23], [-1.77, 7.68, 14.03], [-2.25, 6.21, 16.18], [-1.67, 3.6, 16.26], [7.74, 5.37, 16.28], [3.86, 11.53, 16.19], [4.45, 8.86, 16.16], [4.98, 6.24, 16.26], [5.6, 3.56, 16.22], [1.8, 9.7, 16.2], [2.4, 7.09, 16.25], [3.01, 4.5, 16.27], [3.62, 1.84, 16.24], [-0.22, 7.99, 16.16], [0.33, 5.38, 16.19], [0.91, 2.71, 16.27], [-2.84, 8.81, 16.27], [1.81, 9.84, 0.4], [6.18, 5.49, 0.46], [-2.59, 5.5, 0.41], [1.78, 1.11, 0.5], [1.8, 5.44, 0.43], [-3.85, 7.66, 1.34], [0.55, 3.29, 1.39], [0.54, 7.65, 1.36], [4.94, 3.27, 1.36], [4.93, 7.67, 1.38], [7.1, 4.21, 2.63], [-1.66, 4.23, 2.63], [-1.65, 8.59, 2.63], [2.72, 4.21, 2.65], [2.72, 8.6, 2.62], [3.99, 10.79, 3.54], [-0.4, 2.03, 3.56], [-0.39, 6.4, 3.55], [3.99, 2.03, 3.55], [3.98, 6.4, 3.56], [1.8, 9.87, 4.82], [6.17, 5.49, 4.84], [-2.59, 5.5, 4.82], [1.8, 1.11, 4.83], [1.79, 5.49, 4.85], [-3.86, 7.7, 5.74], [0.54, 3.31, 5.77], [0.53, 7.67, 5.74], [4.9, 3.32, 5.76], [4.91, 7.68, 5.76], [7.11, 4.25, 7.01], [-1.66, 4.24, 7.02], [-1.64, 8.63, 6.99], [2.72, 4.24, 7.06], [2.72, 8.61, 7.01], [3.96, 10.84, 7.92], [-0.38, 2.03, 7.93], [-0.42, 6.48, 7.99], [3.98, 2.01, 7.95], [3.97, 6.41, 7.96], [1.84, 9.85, 9.13], [6.22, 5.43, 9.32], [-2.62, 5.48, 9.13], [1.94, 1.04, 9.27], [1.77, 5.54, 9.38], [-3.77, 7.67, 9.93], [0.46, 3.38, 10.0], [4.84, 3.19, 10.02], [4.94, 7.69, 10.02]], "top_of_the_easiest_route_A": [[1.44, 10.27, 20.3], [5.73, 5.97, 20.32], [-2.85, 5.91, 20.28], [1.26, 1.53, 20.46], [1.52, 5.78, 20.31], [-4.34, 8.02, 21.06], [0.1, 3.7, 20.8], [0.05, 8.06, 20.76], [4.5, 3.64, 21.02], [4.45, 8.05, 20.83], [-1.22, 5.1, 18.37], [-0.61, 2.47, 18.49], [-0.08, -0.17, 18.57], [4.85, 10.35, 18.24], [5.46, 7.74, 18.3], [6.15, 5.04, 18.24], [2.33, 11.25, 18.25], [2.97, 8.65, 18.24], [3.49, 5.97, 18.56], [4.05, 3.34, 18.37], [0.22, 9.46, 18.44], [0.81, 6.86, 18.33], [1.38, 4.23, 18.26], [2.07, 1.66, 18.34], [-1.7, 7.62, 18.25], [6.68, 3.73, 20.37], [-2.05, 3.7, 20.4], [-2.19, 8.23, 20.38], [2.37, 3.61, 20.38], [2.26, 7.99, 20.34], [3.6, 10.25, 21.07], [-0.85, 1.54, 21.2], [-0.76, 5.94, 21.11], [-0.76, 10.26, 21.16], [3.6, 5.9, 21.25], [2.7, 12.08, 0.47], [7.06, 7.73, 0.51], [-1.69, 7.72, 0.47], [2.7, 3.3, 0.52], [2.67, 7.68, 0.5], [4.06, 9.88, 1.24], [-0.35, 1.14, 1.3], [-0.33, 5.5, 1.24], [-0.31, 9.87, 1.26], [4.06, 5.5, 1.32], [1.87, 10.7, 2.66], [6.25, 6.33, 2.7], [-2.52, 6.33, 2.66], [1.87, 1.95, 2.7], [1.86, 6.32, 2.68], [-3.88, 8.51, 3.48], [0.49, 4.14, 3.51], [0.5, 8.51, 3.49], [4.88, 4.13, 3.5], [4.87, 8.52, 3.5], [2.69, 12.08, 4.87], [-1.69, 3.31, 4.91], [-1.7, 7.68, 4.87], [2.69, 3.31, 4.88], [2.68, 7.68, 4.88], [4.05, 9.88, 5.67], [-0.32, 1.12, 5.69], [-0.34, 5.49, 5.72], [-0.32, 9.87, 5.68], [4.06, 5.5, 5.71], [1.86, 10.7, 7.04], [6.24, 6.3, 7.15], [-2.54, 6.33, 7.12], [1.9, 1.93, 7.08], [1.88, 6.33, 7.15], [-3.85, 8.52, 7.84], [0.51, 4.18, 7.88], [0.51, 8.47, 7.86], [4.88, 4.11, 7.91], [4.88, 8.61, 7.88], [2.72, 12.05, 9.37], [-1.62, 2.94, 9.42], [-1.57, 7.64, 9.68], [2.7, 3.22, 9.5], [2.95, 7.76, 9.57], [3.89, 10.06, 10.11], [-0.1, 1.06, 10.07], [-0.82, 5.3, 9.93], [-0.18, 9.65, 10.06], [4.06, 5.42, 10.05], [-2.29, 6.24, 11.67], [-1.64, 3.6, 11.95], [7.58, 5.38, 12.09], [3.83, 11.53, 12.06], [4.46, 8.85, 12.11], [5.14, 6.27, 11.98], [5.68, 3.65, 12.13], [1.83, 9.75, 11.89], [2.42, 7.1, 11.9], [2.95, 4.41, 11.84], [3.5, 1.87, 12.05], [-0.26, 8.0, 12.08], [0.45, 5.38, 11.91], [0.97, 2.66, 12.16], [-2.87, 8.85, 11.98], [-1.18, 5.08, 14.06], [-0.61, 2.46, 14.14], [-0.01, -0.16, 14.14], [4.93, 10.37, 14.11], [5.56, 7.71, 14.14], [6.09, 5.12, 14.22], [2.3, 11.2, 14.12], [2.85, 8.56, 14.08], [3.48, 5.96, 14.07], [4.06, 3.36, 14.11], [0.25, 9.49, 14.09], [0.85, 6.83, 14.11], [1.46, 4.21, 14.14], [2.04, 1.56, 14.22], [-1.82, 7.68, 14.09], [-2.26, 6.2, 16.19], [-1.68, 3.61, 16.26], [7.73, 5.38, 16.27], [3.86, 11.55, 16.2], [4.44, 8.86, 16.16], [4.98, 6.26, 16.24], [5.6, 3.58, 16.21], [1.8, 9.72, 16.21], [2.41, 7.1, 16.25], [3.01, 4.51, 16.26], [3.62, 1.86, 16.24], [-0.22, 8.01, 16.18], [0.33, 5.38, 16.2], [0.91, 2.73, 16.27], [-2.85, 8.83, 16.27], [1.82, 9.83, 0.4], [6.19, 5.48, 0.46], [-2.58, 5.49, 0.41], [1.79, 1.1, 0.5], [1.81, 5.43, 0.42], [-3.84, 7.64, 1.34], [0.55, 3.27, 1.39], [0.55, 7.63, 1.36], [4.95, 3.25, 1.35], [4.94, 7.65, 1.38], [7.12, 4.18, 2.63], [-1.64, 4.2, 2.64], [-1.64, 8.56, 2.63], [2.74, 4.19, 2.64], [2.74, 8.57, 2.62], [4.0, 10.75, 3.53], [-0.38, 2.0, 3.56], [-0.38, 6.36, 3.55], [4.01, 1.99, 3.54], [4.0, 6.37, 3.56], [1.81, 9.82, 4.81], [6.19, 5.45, 4.84], [-2.57, 5.44, 4.82], [1.82, 1.07, 4.82], [1.81, 5.45, 4.84], [-3.84, 7.64, 5.71], [0.56, 3.27, 5.76], [0.55, 7.61, 5.75], [4.92, 3.26, 5.74], [4.94, 7.62, 5.78], [7.12, 4.19, 7.01], [-1.68, 4.19, 7.09], [-1.62, 8.56, 6.98], [2.76, 4.18, 7.04], [2.77, 8.56, 7.0], [4.0, 10.77, 7.87], [-0.31, 1.96, 7.91], [-0.43, 6.36, 7.96], [4.0, 1.94, 7.93], [4.01, 6.41, 8.01], [1.87, 9.77, 9.12], [6.21, 5.32, 9.34], [-3.15, 4.27, 9.98], [1.96, 0.99, 9.23], [1.88, 5.41, 9.27], [-3.79, 7.67, 9.92], [0.49, 3.38, 10.0], [0.71, 7.49, 9.94], [4.91, 3.1, 10.02]]}, "notes_on_the_results": {"doubts": ["For the Co vacancy, at the interface: in r²SCAN, the cell without the defect is magnetic, which may be an artefact.", "For the Co vacancy, at the interface: the final single point at its lowest form is magnetic, which lowers it by 0.28 eV in r²SCAN, and it wasn't relaxed in that state.", "For the Co vacancy, at the interface: the final single point at its highest point along [100] is magnetic, which lowers it by 0.37 eV in r²SCAN, and it wasn't relaxed in that state.", "For the Co vacancy, at the interface: the final single point at its highest point along [010] is magnetic, which lowers it by 0.37 eV in r²SCAN, and it wasn't relaxed in that state.", "For the Co vacancy, in the perfect crystal: the final single point at its highest point in any direction may be in another electronic state than the one that was relaxed, or differ by its mesh. Its largest force is 0.56 eV/Å.", "r²SCAN gives CoSi moments here that are probably that functional's error, and which have moved its values at such interfaces by up to about 30%. So the other methods are the better guide."]}, "run_times": ["search for forms and paths on the learned potential PET-OMAT (179 atoms): 7,184 s on 16 vCPUs (AMD EPYC).", "r²SCAN relaxations of forms, paths and saddles in the DFT code, 21 runs (179 atoms): 261 to 4,983 s each on 16 vCPUs (AMD EPYC, Intel Xeon).", "search for forms and paths on the learned potential PET-OMAT, 9 runs (127 to 179 atoms): 3 to 1,088 s each on 8 vCPUs (AMD EPYC).", "r²SCAN single point, with a search for lower electronic states, in the DFT code, 20 runs (127 to 179 atoms): 47 to 388 s each on one H100.", "r²SCAN single point, with a search for lower electronic states, in the DFT code, in which at least one calculation stopped for want of memory, 5 runs (179 atoms): 4,081 to 19,883 s each on 16 vCPUs (AMD EPYC, Intel Xeon, Intel Xeon 6975P-C).", "PBEsol stresses of the perfect crystal, for its lattice, in the DFT code (8 atoms): 11 s on 16 vCPUs (AMD EPYC).", "PBEsol single point, with a search for lower electronic states, in the DFT code, 4 runs (179 atoms): 817 to 1,380 s each on 16 vCPUs (AMD EPYC 9755, Intel Xeon 6975P-C, Intel Xeon Platinum 8488C).", "RPBE stresses of the perfect crystal, for its lattice, in the DFT code (8 atoms): 11 s on 16 vCPUs (AMD EPYC).", "RPBE single point, with a search for lower electronic states, in the DFT code, 4 runs (179 atoms): 978 to 1,771 s each on 16 vCPUs (AMD EPYC 9755).", "r²SCAN single point, with a search for lower electronic states, in the DFT code, 4 runs (127 to 180 atoms): 32 to 240 s each on one H200.", "PBEsol single point, with a search for lower electronic states, in the DFT code, 2 runs (127 to 180 atoms): 19 to 28 s each on one H100.", "RPBE single point, with a search for lower electronic states, in the DFT code, 4 runs (127 to 180 atoms): 20 to 43 s each on one H200.", "r²SCAN relaxations of forms, paths and saddles in the DFT code, 6 runs (127 atoms): 234 to 643 s each on 8 vCPUs (AMD EPYC).", "PBEsol single point, with a search for lower electronic states, in the DFT code, 2 runs (127 to 128 atoms): 18 to 32 s each on one H200."]}